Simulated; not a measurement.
{"property": "local vibrational modes of a defect", "host": "Hf₀.₅Zr₀.₅O₂ in hafnia's polar orthorhombic form, with Hf and Zr in alternate (001) planes", "formula": "HfZrO4", "defect": "F on a site of O", "symbol": "F_O", "charge": "+1", "space_group_of_the_host": "Pc", "series": ["Local modes of an atom on a site of O in Hf₀.₅Zr₀.₅O₂ in hafnia's polar orthorhombic form, with Hf and Zr in alternate (001) planes", "Local modes of F_O in Hf₀.₅Zr₀.₅O₂ in hafnia's polar orthorhombic form, with Hf and Zr in alternate (001) planes, by charge", "Local modes of F_O(+1) across hosts"], "method": "Every value is calculated by DFT, and not measured, in the plane-wave PAW program VASP 6.6.1, and is in the meta-GGA r²SCAN unless it's under another method's name. The cell has 96 sites, on the lattice of r²SCAN in our DFT code, with one mean-value k-point, a cutoff of 500 eV and the PAW files F_GW_new, Hf_sv_GW, O_GW_new and Zr_sv_GW. Its charge has a uniform background, and its forces no correction for that. Each run began with a rough one in PBEsol, from neutral atoms, whose mismatch in charge can set off a BRMIX warning there. The form and spin that it starts from were the lowest at this charge in HSE06, in a search of many sites, shapes and spins in our DFT code, on an earlier build, in which this charge is stable for some Fermi levels. That leaves out states whose carrier spreads into the host's bands. Such a search misses a lower form in about 4% of cases. r²SCAN relaxed that start, and moved the light atom (F#1) by ±0.02 Å along three axes. The other force constants began as the perfect supercell's in r²SCAN, with guessed springs for new bonds. Those that a local mode needs were then calculated, by further moves along it, until at least 95% of it lay along calculated moves. That analysis is by our own code. To compare methods, the screened hybrid HSE06 and the GGAs PBEsol and RPBE were each set to relax the defect in that cell, and to move one light atom there along its stiffest axis. All keep that one lattice. Each method's own would change its values. There is no dispersion term, spin–orbit coupling, temperature or zero-point expansion of the lattice.", "lab_check": "For modes of heavier atoms, r²SCAN passed a check against 45 measured lines in semiconductors, with none in an oxide. It found no mode for one. Its harmonic values of the rest were 2.0% off on average and 9% at worst, and its changes between defects in one host were 8% off, with the right sign in 269 of the 270 that were over 3%. HSE06 was about 2% off, and PBEsol and RPBE 3 to 4% too low. Over both H and heavier atoms, 45 isotope shifts were 4.6% off. Most of the measured lines were read in abstracts, reviews and tables, and no mode in a gap of the host's bands was among them.", "known_error": "In 95 defects in oxides, nitrides and other crystals with wide gaps, a cell of about twice this size changed local modes by 0.5% on average and 2.6% at most, but for one that relaxed otherwise. A 2×2×2 k-mesh changed those of about 120 defects by 0.2% on average and 3% at most. Harder PAW files at 950 eV changed 115 defects' modes by 0.5% on average and 7% at most. Moving every atom changed three defects' by at most 0.2%. A mode near a band's edge can count as local in one cell and not in another, and one can be missed if it's weakly localised, above all in a gap, or if it lies mostly on a displaced neighbour. Under 1,000 cm⁻¹ HSE06's values, which come from its forces, are now and then rough. ", "definitions": "A local mode here lies outside the perfect crystal's phonon bands (over 1% above their top, or in a gap and 2.5% clear of them), and has at least 30% of its kinetic energy on the light atoms and their neighbours. The defect's other atoms may have modes of their own, which are given apart, and only where they were calculated and lie over 2% above the bands. The point group is that of the atoms within about 3 Å of the defect, to 0.05 Å. Modes that it makes degenerate are given as one, at their mean, since the cell's shape and its k-points can split them, and can lower the point group too. Wavenumbers are harmonic unless they're called anharmonic, and are for each element's commonest isotope. Whether a mode shows in infrared absorption or Raman scattering isn't calculated. A light atom's force constants and own wavenumbers are with every other atom held, along its three principal axes, and aren't lines of a spectrum. Its quartiles are those of the wavenumbers among which its kinetic energy along that axis is shared once all atoms move. Inside the host's bands these are rough, since they rest mostly on the perfect crystal's force constants, and are no sharp lines. A small v is a vacancy.", "structure_in_r²SCAN": {"shape": "One F lies on a 3-fold site of O, with 2 Hf at 2.14 to 2.28 Å, 1 Zr at 2.33 Å and 5 O at 2.49 to 2.75 Å.", "point_group": "C1", "atoms_Å": {"F#1": "0.000 0.000 0.000", "Hf#2": "0.936 1.791 0.706", "Hf#3": "-1.864 -1.096 0.707", "Zr#4": "0.567 -1.096 -1.974", "O#5": "-0.720 -2.308 -0.601", "O#6": "2.564 0.658 -0.040"}, "largest_force_left_eV/Å": 0.008}, "electrons_in_r²SCAN": {"net_spin_μB": 0, "least_gap_within_one_spin_at_the_k_point_eV": 4.67, "energies_of_other_net_spins_above_it_unrelaxed_eV": {"2 μB": 4.68}}, "top_of_the_host's_phonon_bands_in_r²SCAN": "784 cm⁻¹, from the force constants of a perfect cell of 144 sites. Those lack the long-range field of the longest longitudinal optical waves, which may lie higher, or in a gap. Without that field a gap among the optical bands can also close, and a mode in it then isn't listed.", "local_modes": "In r²SCAN none was found about F#1, whose motion is shared among the host's own modes, or only weakly localised.", "light_atoms_in_r²SCAN": [{"atom": "F#1", "neighbours_Å": {"Hf#2": 2.141, "Hf#3": 2.275, "Zr#4": 2.328, "O#5": 2.491, "O#6": 2.647}, "principal_axes": [{"axis": "-0.52 -0.82 -0.26", "force_constant_eV/Å²": 13.4, "own_wavenumber_cm⁻¹": 438, "quartiles_cm⁻¹": [360, 420, 490]}, {"axis": "-0.77 0.32 0.54", "force_constant_eV/Å²": 6.72, "own_wavenumber_cm⁻¹": 310, "quartiles_cm⁻¹": [250, 290, 330]}, {"axis": "0.36 -0.48 0.80", "force_constant_eV/Å²": 3.7, "own_wavenumber_cm⁻¹": 230, "quartiles_cm⁻¹": [180, 210, 230]}]}], "own_wavenumber_of_F#1_along_its_stiffest_axis": {"by_method_cm⁻¹": {"r²SCAN": 438, "HSE06": 426, "PBEsol": 421, "RPBE": 438}, "methods'_range_as_%_of_their_mean": 4.0}, "bonds_by_method_Å": {"F#1–Hf#2": {"r²SCAN": 2.141, "HSE06": 2.142, "PBEsol": 2.145, "RPBE": 2.145}}, "host_crystal": {"primitive_cell_Å": ["0.0000 5.0511 0.0000", "-0.0077 0.0000 5.0781", "5.2654 0.0000 -0.0080"], "supercell_matrices": {"96 sites": [[0, 0, 2], [1, 2, 0], [-2, 0, 1]]}}, "run_times": ["r²SCAN relaxation, force constants and local modes, in VASP, in the small cell (96 atoms): 1,464 s on 16 vCPUs (Intel Xeon).", "HSE06 relaxation and displacements, in VASP, in the small cell (96 atoms): 4,597 s on 32 vCPUs (Intel Xeon).", "PBEsol relaxation and displacements, in VASP, in the small cell (96 atoms): 575 s on 16 vCPUs (AMD EPYC).", "RPBE relaxation and displacements, in VASP, in the small cell (96 atoms): 554 s on 16 vCPUs (AMD EPYC).", "r²SCAN single point at another spin, in VASP, in the small cell (96 atoms): 297 s on 16 vCPUs (AMD EPYC)."]}